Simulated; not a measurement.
{"reaction": "Mo(CH2CHCH2)Cp(CO)2 + (CH3)3CNH2 → Mo((CH3)3CNH)Cp(CO)2 + CH3CHCH2", "what": "Protolysis in the gas: the (CH3)3CNH of (CH3)3CNH2 takes the place of CH2CHCH2 on Mo, and that leaves with its H.", "abbreviations": {"Cp": "cyclopentadienyl, C5H5", "CH2CHCH2": "allyl"}, "about": "One reaction of two uncharged molecules in the gas. The first is a precursor for atomic layer or chemical vapour deposition, a fragment of one or the product of its earlier exchanges, and the other a co-reactant, etchant, by-product or radical that it may meet. Such reactions run where doses overlap, and are only analogues of those on a surface. The reaction was listed by rule, so the same pair may react faster in another way, and its molecules may never have been made. Each is taken as a monomer, though some, such as BH3 and many of Al's, dimerise. Formulas show which atoms are joined, and no multiple bonds.", "method": {"program": "PySCF 2.15.1, in Gaussian basis sets with density fitting. Elements beyond Kr have scalar-relativistic core potentials, and lighter ones no relativity.", "search": "The learned potential OrbMol-v2 searched each molecule's shapes, conformers and spins. It sought the path from random guesses with the bonds half made, and by drawing the free molecules together, and followed each saddle down on both sides. Isomers of one complex are taken to interconvert freely.", "structures": "The lowest few forms of each molecule and the lowest path's saddles were relaxed in ωB97X-D3(BJ), in def2-TZVP with def2-SVP on C and H. So were that path's intermediates, and the reactants' complex and the deepest one where the potential binds them by over 34 kJ/mol, in one whole spin. That functional also gave the harmonic vibrations (by finite differences), the dipoles, the Mayer bond orders and the Hirshfeld charges, whose free atoms are spherical, spin-restricted Hartree–Fock ones.", "energies": "Single points on those structures in def2-TZVPD, with no counterpoise correction. ωB97M-V is the main method, and each molecule has the spin that is lowest in it. Open shells are unrestricted, and so is a singlet saddle, pair's complex or molecule with a partly filled d shell, where ωB97X-D3(BJ) finds that lower. Those states were tested for stability only in that functional, from which the others start. The d⁰ molecules of Cr, Ru and Os were tested too, unless a doubt says otherwise, but are taken as open shells only where all four functionals prefer that by 8 kJ/mol or more, since exact exchange favours it. Other singlet molecules are restricted and untested. r²SCAN has no exact exchange, and usually puts barriers too low. Spin–orbit coupling is left out, but for the levels of free O, OH and halogen atoms, which are from separate first-order PBE0 runs in our DFT code.", "thermal_terms": "Ideal gases at 1 bar, of rigid rotors with unscaled harmonic vibrations, each in one conformer. The entropy of modes under about 100 cm⁻¹ is damped by Grimme's formula. All the methods share these terms.", "rates": "Transition-state theory from the free reactants over each saddle, with Eckart's tunnelling. That is in series with their meeting, as hard spheres 5 Å across, and with the products' parting, by detailed balance with such a meeting (or for a single product, with its falling apart at kT/h). They're forward rates, in the limit of high pressure, with any complex in a steady state. An error of 10 kJ/mol changes one eightfold at 300 °C. The shared entropies' error can be tenfold too, and isn't in the spread."}, "known_errors": ["Against measurements on small molecules, ωB97M-V missed three of our five marks. Its reaction enthalpies are off by 7 kJ/mol on average (8%) in 27 cases with no transition metal, which passed, and by 20 (24%) in 14 with one, which missed. Its 16 rates of abstraction are off threefold on average, which passed. Its 12 other rates are off twentyfold, and their changes between like cases by 106%, which missed. The worst are its only two of transition metals: Ti(NMe2)4 with NH3 is ten million times too slow, for no known reason, and Fe(CO)4 with H2, which changes spin, 20,000 times too fast. Its 20 activation energies are off by 7 kJ/mol (42%), which missed. In that order CCSD(T), which lacks that Ti case, is off by 6%, 16%, elevenfold, eightfold and 21%. Four more cases have no calculated rate. Nearly all the rates are of silanes and germanes, and none is of Mo, W, Ru, Rh or Ir, nor of an exchange between centres, a silylation, an addition to an oxo or a transfer of O.", "In 47 random cases with a rate, most of them small, a separate search from other random starts gave one over ten times higher in 1 (2%), by 300,000 times, and over ten times lower in 2.", "DFT refines only the potential's lowest saddle for a stage, unless that fails. "], "molecules": {"Mo(CH2CHCH2)Cp(CO)2": {"spin": "singlet", "reacting_bonds": ["Mo–C 2.20 Å, order 0.59; summed over that group's 3 donor atoms, 1.98"], "charges_e": ["Mo +0.38"], "dipole_D": 3.95, "symmetry_number": 1}, "(CH3)3CNH2": {"spin": "singlet", "reacting_bonds": ["H–N 1.02 Å, order 0.99"], "dipole_D": 1.29, "symmetry_number": 1}, "Mo((CH3)3CNH)Cp(CO)2": {"spin": "singlet", "reacting_bonds": ["Mo–N 1.93 Å, order 1.02"], "charges_e": ["Mo +0.40"], "dipole_D": 4.03, "symmetry_number": 1}, "CH3CHCH2": {"spin": "singlet", "reacting_bonds": ["H–C 1.10 Å, order 0.96"], "dipole_D": 0.39, "symmetry_number": 1}}, "reaction_enthalpy_at_298_K_kJ_mol": {"ωB97M-V": 45.3, "PW6B95-D3(BJ)": 45.5, "PBE0-D3(BJ)": 51.9, "r²SCAN-D4": 37.4, "range": "14.5 kJ/mol, 32% of their mean size", "signs": "agree"}, "of_which_zero_point_kJ_mol": -5.6, "reaction_entropy_at_298_K_J_mol_K": 15.8, "ωB97M-V_reaction_free_energy_at_1_bar_kJ_mol": {"100 °C": 40.0, "200 °C": 39.2, "300 °C": 38.7, "400 °C": 38.2}, "paths": [{"whole_spin": "singlet", "tries": 324, "path": "The lowest found. A lower one may exist.", "stages": [{"saddle_between": "the reactants' complex and the products' complex, by descents on the potential, whose saddle is like this one", "imaginary_mode_cm-1": "1154i", "enthalpy_over_the_free_reactants_at_298_K_kJ_mol": {"ωB97M-V": 131.1, "PW6B95-D3(BJ)": 126.4, "PBE0-D3(BJ)": 115.3, "r²SCAN-D4": 97.2, "range": "33.9 kJ/mol, 29% of their mean size", "signs": "agree"}, "of_which_zero_point_kJ_mol": -9.5, "entropy_at_298_K_J_mol_K": -183.5, "parting": ["Mo–C 2.59 Å, order 0.49; summed over that group's 3 donor atoms, 0.70", "H–N 1.41 Å, order 0.30"], "forming": ["Mo–N 2.15 Å, order 0.58", "H–C 1.29 Å, order 0.67"], "charge_on_the_first_reactants_atoms_e": 0.03, "structure_Å": "Mo 0.00 0.00 0.00; C -0.53 2.46 -0.60; H -0.44 2.47 -1.69; H -1.55 2.49 -0.21; C 0.48 3.04 0.15; H 0.29 3.23 1.21; C 1.81 3.23 -0.33; H 2.50 3.78 0.32; H 1.91 3.49 -1.39; C -0.51 0.69 2.27; H -0.54 1.72 2.61; C 0.62 -0.17 2.32; H 1.60 0.10 2.70; C 0.24 -1.43 1.77; H 0.88 -2.31 1.71; C -1.14 -1.35 1.39; H -1.75 -2.17 1.01; C -1.59 -0.03 1.68; H -2.60 0.35 1.53; C -1.45 0.08 -1.30; O -2.33 0.09 -2.04; C 0.26 -1.53 -1.17; O 0.28 -2.49 -1.82; C 2.33 0.31 -2.86; H 1.96 1.34 -2.98; H 1.48 -0.37 -3.00; H 3.06 0.11 -3.67; C 2.99 0.13 -1.49; C 4.23 1.04 -1.42; H 4.67 1.01 -0.41; H 5.00 0.70 -2.13; H 3.98 2.08 -1.65; C 3.46 -1.31 -1.27; H 3.94 -1.41 -0.29; H 4.19 -1.60 -2.04; H 2.63 -2.03 -1.32; N 2.03 0.56 -0.44; H 2.08 1.97 -0.37; H 2.53 0.42 0.44"}]}], "rates": {"°C": [100, 200, 300, 400], "log10_rate_constant_cm3_per_molecule_and_s": {"ωB97M-V": [-34.0, -30.2, -27.6, -25.8], "PW6B95-D3(BJ)": [-33.3, -29.7, -27.2, -25.4], "PBE0-D3(BJ)": [-31.8, -28.4, -26.2, -24.6], "r²SCAN-D4": [-29.3, -26.4, -24.5, -23.2], "range": [4.7, 3.8, 3.1, 2.6]}, "ωB97M-V_log10_chance_per_collision": [-24.5, -20.7, -18.2, -16.4], "ωB97M-V_limited_at_300_°C_by": "a saddle", "ωB97M-V_tunnelling_factor_at_the_highest_saddle": [2.7, 1.8, 1.5, 1.3]}, "run_times": ["search over shapes, conformers and spins, with the learned potential OrbMol-v2, 3 runs (9 to 23 atoms): 29 to 249 s each on 4 vCPUs (AMD EPYC).", "ωB97X-D3(BJ) relaxations and vibrations, and single points in four functionals, in PySCF (23 atoms): 2,942 s on 8 vCPUs (Intel Xeon).", "ωB97X-D3(BJ) relaxations and vibrations, and single points in four functionals, in PySCF, 2 runs (9 to 16 atoms): 117 to 340 s each on 4 vCPUs (AMD EPYC).", "search over shapes, conformers and spins, with the learned potential OrbMol-v2 (30 atoms): 390 s on 16 vCPUs (AMD EPYC).", "ωB97X-D3(BJ) relaxations and vibrations, and single points in four functionals, in PySCF (30 atoms): 10,616 s on 16 vCPUs (AMD EPYC).", "search for a reaction's path, with the learned potential OrbMol-v2, 3 runs (39 atoms): 2,132 to 3,524 s each on 16 vCPUs (AMD EPYC, Intel Xeon).", "ωB97X-D3(BJ) saddle search and vibrations, and single points in four functionals, in PySCF (39 atoms): 6,393 s on 32 vCPUs (Intel Xeon)."]}